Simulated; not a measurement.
{"formula": "Cs3(NH3)4H3", "space_group": "I-43d", "property": "Bader charges", "method": {"name": "r²SCAN, with Bader's analysis of the density", "program": "our DFT code", "known_error": "In our tests on over 100 crystals, our DFT code's and VASP's mean charges of an element differed by 0.01 e in the median, and by about 0.3 e at most, in perchlorates, where our DFT code's match a calculation with all the electrons."}, "notes": ["Sites are numbered by element in the order of the structure's list, and are given only where an element's atoms differ by 0.05 e or more.", "A Bader charge is not an oxidation state: in a salt it's usually smaller, and in an alloy it also counts how the atoms share the space.", "Our own script averages the atoms' charges, and gives any maximum of the density on a bond between two like atoms of a non-metal or metalloid to those atoms.", "The remaining notes are on the crystal's structure and ground state.", "The gap in r²SCAN is typically 20 to 30% too narrow, by our tests."], "values": {"mean_charges_e": {"Cs": 0.83, "N": -1.24, "H": 0.16}, "charges_of_unlike_sites_e": {"H1": -0.68, "H2": 0.38}, "mean_basin_volumes_Å3": {"Cs": 37.5, "N": 20.3, "H": 5.8}}, "structure": {"cell": {"a": 10.396}, "sites": [["Cs", "12a", 0.375, 0, 0.25], ["N", "16c", 0.0977, 0.0977, 0.0977], ["H", "12b", 0.875, 0, 0.25], ["H", "48e", 0.0205, 0.0601, 0.147]], "relaxed_in": "r²SCAN", "starting_structure": "a guess, made by putting other elements into another crystal's structure, and relaxing or resizing it with learned potentials"}, "ground_state": {"method": "r²SCAN", "program": "our DFT code", "energy_above_hull_meV_per_atom": 0, "magnetic_order": "none"}, "run_times": {"this_property": ["Our DFT code, r²SCAN single point with Bader charges (44 atoms, 4×4×4 k-mesh): 27 s on 4 vCPUs (Intel Xeon)."]}}